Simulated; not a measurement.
{"formula": "Cu3F8", "space_group": "P2_1/c", "property": "effective masses", "method": {"name": "r²SCAN without spin–orbit coupling or phonons, as the bare bands' conductivity masses, averaged over each edge's carriers at 300 K", "program": "The DFT code and BoltzTraP2 26.3.1", "known_error": "We have no test on magnets or on bands as narrow as its electrons' and holes', whose masses depend strongly on the functional, and whose real carriers often hop as small polarons."}, "notes": ["A carrier's mass is the harmonic mean over directions.", "The distance to the next band is the least at one k-point, among the states within 0.1 eV of the edge.", "A density-of-states mass is that of one band with both spins which would hold as many carriers.", "The moments are held in their order, which a real crystal may have lost at 300 K. Another order, even of nearly the same energy, can halve or double a heavy mass.", "Coordinates of k are in the reciprocal axes of the conventional cell.", "The remaining notes are on the crystal's structure and ground state.", "r²SCAN can choose the wrong magnetic order, or give one to a crystal that really has none."], "caution": "Some of these results are doubtful; see the notes after them.", "structure": {"cell": {"a": 5.009, "b": 11.228, "c": 5.084, "beta": 115.96}, "sites": [["Cu", "2a", 0, 0, 0], ["Cu", "4e", 0.373, 0.1853, 0.6144], ["F", "4e", -0.1009, 0.5783, 0.1497], ["F", "4e", 0.1599, 0.1843, 0.851], ["F", "4e", 0.405, 0.6975, 0.1051], ["F", "4e", 0.6205, 0.0642, 0.8473]], "relaxed_in": "r²SCAN", "starting_structure": "a guess, made by putting other elements into another crystal's structure, and relaxing or resizing it with learned potentials"}, "values": {"electron_mass_mₑ": 5.9, "electron_masses_by_direction_mₑ": {"at 19° from the normal to the ab plane": 3.6, "along b": 5.6, "at 19° from a": 19}, "electron_density_of_states_mass_mₑ": 6.7, "effective_density_of_conduction_states_at_300_K_per_cm3": 4.4e+20, "conduction_bottom_at": "zone-boundary point k = (0, 0, 0.5)", "distance_to_the_next_conduction_band_of_its_spin_eV": 0.0, "distance_to_the_conduction_bottom_of_the_other_spin_eV": 1.3, "hole_mass_mₑ": 29, "hole_masses_by_direction_mₑ": {"at 18° from the normal to the bc plane": 22, "along b": 33, "at 18° from c": 36}, "hole_density_of_states_mass_mₑ": 17, "effective_density_of_valence_states_at_300_K_per_cm3": 1.8e+21, "valence_top_at": "zone-boundary point k = (0.5, 0, 0)", "distance_to_the_next_valence_band_of_its_spin_eV": 0.0, "distance_to_the_valence_top_of_the_other_spin_eV": 0.23}, "ground_state": {"method": "r²SCAN", "program": "dft", "energy_above_hull_meV_per_atom": 20, "magnetic_order": "ferrimagnetic"}, "notes_on_the_results": {"notes": ["Two bands of one spin meet at the conduction bottom.", "HSE06 puts the valence top at zone-boundary point k = (0.5, 0.5, −0.5), so the holes' masses may differ from these.", "The gap of these bands, 0.63 eV, is well under HSE06's, 2.46, but HSE06 can overstate the gaps of such compounds, so either may be the nearer.", "A check of the slopes at some points suggests that the interpolation makes the holes about 11% too heavy.", "The remaining notes are on the crystal's structure and ground state.", "The crystal's relaxation moved far from the starting structure.", "Without a U, the gap in r²SCAN of a compound with moments on an open d shell can be several times too narrow."]}, "run_times": {"this_property": ["r²SCAN single point with band energies, 6 runs (22 atoms, 168 k-points, spin-polarised): from 21 s (bands at 1 k-point) to 79 s (bands at 320 k-points) on 16 vCPUs (AMD EPYC), summing to 5.5 min.", "BoltzTraP2, band interpolation and Boltzmann transport (22 atoms, 12 bands, 585 irreducible k-points): 9 s on 4 vCPUs (Intel Xeon).", "Together these used 88 vCPU-minutes."]}}